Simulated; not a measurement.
{"material": "P6₃/mmc Er(0001) on Fm-3m GeTe(100)", "family": "metals on semiconductors and insulators", "design": {"substrate": "GeTe Fm-3m", "film": "Er", "fit": 1}, "method": "One abrupt interface between two stoichiometric slabs in vacuum, at 0 K, with the film strained to the substrate. Indices are on the axes of each space group's standard setting. Each crystal was relaxed beforehand in r²SCAN+rVV10 in VASP. The learned potential PET-MAD ranked its faces and endings, and with D3 chose the arrangement, and but for magnetic metals and some other magnets set the film's thinning and inner displacements and each slab's far face, which DFT holds as they are. r²SCAN+rVV10 in our DFT code (PAW, 480 eV, dipole correction) relaxed up to 6 Å on each side of the interface, and the same atoms of each slab alone, for up to three pairs of endings. The values are those of the pair with the highest work of separation less the cost of its two cuts, which is the potential's less what the bare slabs gain in DFT. Band edges are those of the unstrained bulk crystals in HSE06, plus any spin–orbit shift from r²SCAN in VASP, lined up by the atoms' potentials in each slab's middle, and followed to the interface along any field there.", "check_against_measurements": {"summary": "The barriers were compared with published measurements on 249 pairs, whatever face was measured and with a pair's two barriers related by its measured gap, and were 0.45 eV off for electrons and 0.53 for holes (root mean square), with the largest misses on wide gaps. Their differences between two substrates under one metal beat predicting none, though for electrons only narrowly without the gaps of over 5 eV, but those between two metals on one substrate didn't: they were 0.44 eV off against 0.38, though 70% of those measured at 0.2 eV or more had the right sign. The works were compared with those of 62 pairs, mostly from liquid drops on ceramics or glass and then raised by 28% (the median by which the solid metals' calculated surface energies exceed their liquids' measured surface tensions), and were 0.76 J/m² too high on average, most of all on nitrides, SiC and diamond, and their differences were worse than predicting none (1.04 against 0.54 J/m²). The dipole is unchecked. Where two metals' barriers were calculated to differ by 0.65 eV or more, the measured difference was typically a third of that, so a ranking of metals is the calculation's, and may not hold in real contacts. The 25 electron barriers that were calculated at 0.6 eV or less, with 1.5 eV or more for holes, were 0.5 eV too low on average. About a fifth of the library was added after this comparison: most of its magnets, ordered alloys and semimetals, every crystal of over 24 atoms, and those with Pr, Nd or a noble gas. Eleven electron barriers with those metals, seven of them Cr's, were then 0.77 eV off, or 0.43 without Cr on BN, which was 2.2 eV too low. Three more were stopped unfinished.", "properties": {"electron barrier": {"bar": "missed, with an error in a change of substrate of 0.63 eV, against a bar of 0.40 and 1.31 for predicting no change", "least_change_taken_as_resolved": "0.65 eV"}, "hole barrier": {"bar": "missed, with an error in a change of substrate of 0.80 eV, against a bar of 0.40 and 1.71 for predicting no change", "least_change_taken_as_resolved": "0.8 eV"}}, "failed": {"a barrier's change between two metals on one substrate": "an error of 0.44 eV, against a bar of 0.40 and 0.38 for predicting no change", "work of separation": "an error in a change of 1.04 J/m², against a bar of 0.45 and 0.54 for predicting no change"}}, "known_limit": "Against measurements of liquid metals on crystals with a gap, this method's works of separation did worse than predicting no change. They are those of ideal, clean faces, and can be many times the measured ones, above all on diamond, SiC and nitrides. Where our DFT code holds a lanthanide's 4f shell in the core, it uses pslibrary's PAW files with an added f projector. That projector was set by agreement with VASP, so a repeat in VASP isn't wholly independent. Our DFT code often warns that a k-mesh, which is shifted off Γ, lacks the crystal's symmetry. For 107 bulk crystals with that warning, the HSE06 gaps were within 0.1 eV of VASP's. Its effect on the slabs is untested.", "warnings": ["Spin–orbit coupling may close or invert GeTe's gap, which these edges don't allow for, so they may be out by a few tenths of an eV.", "The 4f electrons of Er are held in the core, as for a trivalent atom, by pslibrary's PAW files with an added f projector that was set by agreement with VASP.", "Nothing tests how far the two crystals would react in time, or whether this interface could be grown. Other faces, endings or oxygen contents can give very different values."], "caution": "Some of these results are doubtful; see the notes after them.", "substrate": {"formula": "GeTe", "space_group": "Fm-3m", "lattice_lengths_A": [5.945, 5.945, 5.945], "face": "(100)", "cells_in_the_ending": 1, "outer_planes_before_relaxing": "GeTe, GeTe at 3.0 Å", "on_the_relaxed_bare_face": "each element's outermost atom lies at a depth of 0.0 Å for Te and 0.2 Å for Ge", "hse06_gap_eV": 0.28, "r2scan_rvv10_gap_without_spin_orbit_coupling_eV": 0.12, "spin_orbit_coupling_included": true, "bare_ionisation_energy_eV": 4.31, "bare_electron_affinity_eV": 4.02}, "film": {"formula": "Er", "space_group": "P6_3/mmc", "lattice_lengths_A": [3.568, 3.568, 5.516], "face": "(0001)", "cells_in_the_ending": 1, "outer_planes_before_relaxing": "Er, Er at 2.8 Å", "note": "The lattice lengths are the unstrained crystal's, and the bare levels the strained film's.", "bare_work_function_eV": 3.47}, "fit": "5 cells of Er(0001) on 3 of GeTe(100), with [1-100] along [001], in 53.0 Å² and 73 atoms; the film is strained by −0.1% and −3.8% in the plane and +1.7% along its normal", "values": {"electron_barrier_eV": 0.25, "hole_barrier_eV": 0.03, "work_of_separation_J_per_m2": 2.34, "shortest_distance_across_A": 2.93, "interface_dipole_eV": -0.8}, "standard_errors": {"electron_barrier_eV": 0.2, "hole_barrier_eV": 0.2, "interface_dipole_eV": 0.2}, "definitions": {"electron_barrier_eV": "The substrate's conduction edge less the Fermi level.", "hole_barrier_eV": "The Fermi level less the substrate's valence edge.", "work_of_separation_J_per_m2": "The energy to part the interface into two relaxed slabs, with the film still strained.", "shortest_distance_across_A": "The shortest distance between an atom of the substrate and one of the film.", "interface_dipole_eV": "How far joining raises the film's levels against the substrate's, from where a common vacuum level puts them.", "standard_errors": "Rough allowances for tied endings, a field in a slab, charge in r²SCAN's bands or a semimetal's gap on the k-mesh. They aren't statistical, and leave out the method's own error."}, "search": ["the learned potential PET-MAD, with D3's dispersion, relaxed 32 placings, and has a work of separation of 2.22 J/m² for this one", "GeTe ends, before relaxing and in one cell of its face, in GeTe, GeTe at 3.0 Å", "Er ends, before relaxing and in one cell of its face, in Er, Er at 2.8 Å", "the potential has no spin, and was given Y in place of Er"], "other_endings": [], "bonding": "shortest distance across 2.93 Å (Er–Ge, the film's atom first); contacts within 1.17 times their covalent radii and 0.7 Å of both atoms' shortest: Er–Ge 17.0 per nm² at 2.93–3.60 Å, Er–Te 17.0 per nm² at 3.08–3.62 Å", "structure": {"cell_A": [[4.204, 4.204, 0.0], [-8.407, 4.204, 0.0], [0.0, 0.0, 50.4]], "symbols": "Ge Te Ge Te Ge Te Ge Te Ge Te Ge Te Ge Te Ge Te Ge Te Ge Te Ge Te Ge Te Ge Te Ge Te Ge Te Ge Te Ge Te Ge Te Ge Te Ge Te Ge Te Ge Te Ge Te Ge Te Er Er Er Er Er Er Er Er Er Er Er Er Er Er Er Er Er Er Er Er Er Er Er Er Er", "substrate_atoms": 48, "positions_from_the_learned_potential_A": [[-2.1, 6.47, 7.79], [-4.2, 4.08, 7.62], [-4.21, 4.3, 10.45], [-2.1, 6.2, 10.57], [-2.1, 6.31, 13.59], [-4.2, 4.2, 13.59], [-4.2, 4.2, 16.56], [-2.1, 6.31, 16.56], [-2.1, 6.31, 19.54], [-4.2, 4.2, 19.54], [-4.2, 4.2, 22.51], [-2.1, 6.31, 22.51], [-2.1, 6.11, 25.34], [-4.2, 4.24, 25.41], [-4.23, 4.08, 28.65], [-2.0, 6.27, 28.61], [2.1, 2.27, 7.79], [-4.2, 8.29, 7.62], [-0.0, 0.09, 10.45], [-6.3, 6.2, 10.57], [2.1, 2.1, 13.59], [0.0, 0.0, 13.59], [0.0, 0.0, 16.56], [2.1, 2.1, 16.56], [2.1, 2.1, 19.54], [0.0, 0.0, 19.54], [0.0, 0.0, 22.51], [2.1, 2.1, 22.51], [-6.31, 6.1, 25.34], [-0.0, 0.03, 25.39], [-4.16, 8.34, 28.73], [-6.4, 6.16, 28.67], [-2.1, 2.27, 7.79], [0.0, 4.08, 7.62], [-0.0, 4.3, 10.45], [-2.1, 2.0, 10.57], [-2.1, 2.1, 13.59], [0.0, 4.2, 13.59], [0.0, 4.2, 16.56], [-2.1, 2.1, 16.56], [-2.1, 2.1, 19.54], [0.0, 4.2, 19.54], [0.0, 4.2, 22.51], [-2.1, 2.1, 22.51], [-2.1, 1.9, 25.34], [-0.0, 4.22, 25.4], [-0.04, 4.08, 28.66], [-2.08, 2.14, 28.61], [-0.25, 2.23, 42.78], [-6.73, 5.84, 39.97], [-0.26, 2.24, 37.03], [-6.73, 5.84, 34.11], [-0.18, 2.19, 31.12], [-2.77, 4.76, 42.78], [-0.85, 4.16, 39.97], [-2.78, 4.76, 37.03], [-0.82, 4.16, 34.09], [-2.7, 4.64, 31.15], [0.59, 5.6, 42.78], [2.52, 5.0, 39.97], [0.58, 5.6, 37.03], [2.5, 5.05, 34.08], [0.48, 5.66, 31.14], [-5.29, 7.28, 42.78], [-3.37, 6.68, 39.97], [-5.3, 7.28, 37.03], [-3.33, 6.68, 34.07], [-5.29, 7.3, 31.32], [-6.13, 3.91, 42.78], [-4.21, 3.32, 39.97], [-6.14, 3.92, 37.03], [-4.21, 3.35, 34.09], [-6.14, 3.98, 31.12]], "relaxed_positions_A": [[-2.1, 6.47, 7.79], [-4.2, 4.08, 7.62], [-4.21, 4.3, 10.45], [-2.1, 6.2, 10.57], [-2.1, 6.31, 13.59], [-4.2, 4.2, 13.59], [-4.2, 4.2, 16.56], [-2.1, 6.31, 16.56], [-2.1, 6.31, 19.54], [-4.2, 4.2, 19.54], [-4.2, 4.2, 22.51], [-2.1, 6.31, 22.51], [-2.13, 6.11, 25.35], [-4.19, 4.21, 25.43], [-4.27, 4.03, 28.78], [-2.02, 6.28, 28.66], [2.1, 2.27, 7.79], [-4.2, 8.29, 7.62], [-0.0, 0.09, 10.45], [-6.3, 6.2, 10.57], [2.1, 2.1, 13.59], [0.0, 0.0, 13.59], [0.0, 0.0, 16.56], [2.1, 2.1, 16.56], [2.1, 2.1, 19.54], [0.0, 0.0, 19.54], [0.0, 0.0, 22.51], [2.1, 2.1, 22.51], [-6.33, 6.11, 25.34], [-0.0, -0.01, 25.38], [-4.12, 8.36, 28.81], [-6.41, 6.15, 28.74], [-2.1, 2.27, 7.79], [0.0, 4.08, 7.62], [-0.0, 4.3, 10.45], [-2.1, 2.0, 10.57], [-2.1, 2.1, 13.59], [0.0, 4.2, 13.59], [0.0, 4.2, 16.56], [-2.1, 2.1, 16.56], [-2.1, 2.1, 19.54], [0.0, 4.2, 19.54], [0.0, 4.2, 22.51], [-2.1, 2.1, 22.51], [-2.13, 1.89, 25.35], [0.02, 4.2, 25.43], [-0.09, 4.06, 28.79], [-2.08, 2.12, 28.68], [-0.22, 2.25, 42.56], [-6.7, 5.86, 39.75], [-0.23, 2.26, 36.81], [-6.73, 5.84, 34.05], [-0.17, 2.19, 31.2], [-2.74, 4.77, 42.56], [-0.82, 4.18, 39.75], [-2.75, 4.78, 36.81], [-0.82, 4.17, 34.05], [-2.72, 4.64, 31.19], [0.62, 5.61, 42.56], [2.55, 5.02, 39.75], [0.61, 5.62, 36.81], [2.51, 5.05, 34.02], [0.48, 5.64, 31.19], [-5.26, 7.29, 42.56], [-3.34, 6.7, 39.75], [-5.27, 7.3, 36.81], [-3.33, 6.67, 34.02], [-5.27, 7.31, 31.37], [-6.1, 3.93, 42.56], [-4.18, 3.34, 39.75], [-6.11, 3.94, 36.81], [-4.21, 3.35, 34.06], [-6.16, 3.98, 31.2]], "largest_force_eV_per_A": 0.071}, "notes_on_the_results": {"warnings": ["The Fermi level has reached r²SCAN's own valence band, whose carriers hold it back, so the barriers are less sure. The edges are read just behind the relaxed atoms."]}, "run_times": ["structure search with the learned potential PET-MAD and D3 (73 atoms): 101 s on 16 vCPUs (AMD EPYC).", "r²SCAN+rVV10 potentials and edges of a bulk crystal in our DFT code (2 atoms): 3 s on 16 vCPUs (AMD EPYC).", "HSE06 band edges of a bulk crystal in our DFT code (2 atoms): 5 s on 16 vCPUs (AMD EPYC).", "r²SCAN+rVV10 relaxation of a slab in our DFT code, 3 runs (25 to 73 atoms): 85 to 644 s each on 16 vCPUs (Intel Xeon).", "r²SCAN+rVV10 single point of a slab in our DFT code, 3 runs (25 to 73 atoms): 57 to 258 s each on 16 vCPUs (Intel Xeon)."]}